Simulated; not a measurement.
{"material": "I-42d CuBSe₂(101) on I4/mmm Sr₂TiO₄(001)", "family": "junctions of semiconductors and insulators", "design": {"substrate": "Sr2TiO4", "film": "CuBSe2", "fit": 1}, "method": "One abrupt interface between two stoichiometric slabs in vacuum, at 0 K, with the film strained to the substrate. Indices are on the axes of each space group's standard setting. Each crystal was relaxed beforehand in r²SCAN+rVV10 in VASP. The learned potential PET-MAD ranked its faces and endings, and with D3 chose the arrangement, and but for magnetic metals and some other magnets set the film's thinning and inner displacements and each slab's far face, which DFT holds as they are. r²SCAN+rVV10 in our DFT code (PAW, 480 eV, dipole correction) relaxed up to 6 Å on each side of the interface, and the same atoms of each slab alone, for up to three pairs of endings. The values are those of the pair with the highest work of separation less the cost of its two cuts, which is the potential's less what the bare slabs gain in DFT. Band edges are those of the unstrained bulk crystals in HSE06, plus any spin–orbit shift from r²SCAN in VASP, lined up by the atoms' potentials in each slab's middle, and followed to the interface along any field there.", "check_against_measurements": {"summary": "The valence offsets were compared with published measurements on 103 pairs, whatever face was measured, and the conduction offsets on 40, many of them derived from measured gaps. They were 0.91 and 0.93 eV off (root mean square). Half of the valence offsets were within 0.38 eV, but 19 missed by over 1 eV, and the worst by 3.9 eV. Sorted afterwards, those with a face that is said to be made neutral by a partly filled plane, or with a warning of a field, did no better than predicting no change, and those with a gap of over 6 eV were about 1.2 eV off. The work and the dipole are unchecked. About a fifth of the library was added after this comparison: most of its magnets, ordered alloys and semimetals, every crystal of over 24 atoms, and those with Pr, Nd or a noble gas.", "properties": {"valence offset": {"bar": "missed, with a mean error in a change of 0.92 eV, against a bar of 0.35 and 1.76 for predicting no change", "least_change_taken_as_resolved": "0.95 eV"}, "conduction offset": {"bar": "missed, with a mean error in a change of 0.70 eV, against a bar of 0.35 and 1.42 for predicting no change", "least_change_taken_as_resolved": "0.95 eV"}}}, "known_limit": "Our DFT code often warns that a k-mesh, which is shifted off Γ, lacks the crystal's symmetry. For 107 bulk crystals with that warning, the HSE06 gaps were within 0.1 eV of VASP's. Its effect on the slabs is untested.", "warnings": ["Nothing tests how far the two crystals would react in time, or whether this interface could be grown. Other faces, endings or oxygen contents can give very different values."], "substrate": {"formula": "Sr2TiO4", "space_group": "I4/mmm", "lattice_lengths_A": [3.881, 3.881, 12.579], "face": "(001)", "cells_in_the_ending": 1, "outer_planes_before_relaxing": "SrO, TiO₂ at 2.0 Å", "on_the_relaxed_bare_face": "each element's outermost atom lies at a depth of 0.0 Å for O, 0.2 Å for Sr and 1.9 Å for Ti", "hse06_gap_eV": 3.53, "r2scan_rvv10_gap_without_spin_orbit_coupling_eV": 2.43, "spin_orbit_coupling_included": true, "bare_ionisation_energy_eV": 4.86, "bare_electron_affinity_eV": 1.32}, "film": {"formula": "CuBSe2", "space_group": "I-42d", "lattice_lengths_A": [5.273, 5.273, 9.643], "face": "(101)", "cells_in_the_ending": 1, "outer_planes_before_relaxing": "Cu, Se at 0.6 Å, Cu at 1.2 Å, Se at 1.9 Å", "on_the_relaxed_bare_face": "each element's outermost atom lies at a depth of 0.0 Å for Se, 0.3 Å for Cu and 1.9 Å for B", "note": "The lattice lengths are the unstrained crystal's, and the bare levels the strained film's.", "hse06_gap_eV": 2.34, "r2scan_rvv10_gap_without_spin_orbit_coupling_eV": 1.66, "spin_orbit_coupling_included": true, "bare_ionisation_energy_eV": 5.29, "bare_electron_affinity_eV": 2.95}, "fit": "2 cells of CuBSe₂(101) on 4 of Sr₂TiO₄(001), with [010] along [1-10], in 60.3 Å² and 148 atoms; the film is strained by +4.1% and −0.1% in the plane and −1.8% along its normal", "values": {"valence_offset_eV": 1.76, "conduction_offset_eV": 0.57, "work_of_separation_J_per_m2": 0.71, "shortest_distance_across_A": 1.91, "interface_dipole_eV": 2.19, "alignment": "staggered (type II), with the lower conduction edge in Sr₂TiO₄ and the higher valence edge in CuBSe₂"}, "standard_errors": {}, "definitions": {"valence_offset_eV": "The film's valence edge less the substrate's.", "conduction_offset_eV": "The film's conduction edge less the substrate's.", "work_of_separation_J_per_m2": "The energy to part the interface into two relaxed slabs, with the film still strained.", "shortest_distance_across_A": "The shortest distance between an atom of the substrate and one of the film.", "interface_dipole_eV": "How far joining raises the film's levels against the substrate's, from where a common vacuum level puts them."}, "search": ["the learned potential PET-MAD, with D3's dispersion, relaxed 32 placings of 2 pairs of endings, and has a work of separation of 0.78 J/m² for this one", "Sr₂TiO₄ ends, before relaxing and in one cell of its face, in SrO, TiO₂ at 2.0 Å", "CuBSe₂ ends, before relaxing and in one cell of its face, in Cu, Se at 0.6 Å, Cu at 1.2 Å, Se at 1.9 Å"], "other_endings": ["in the same DFT with CuBSe₂ ending in Se, B at 0.4 Å, Se at 0.9 Å, B at 1.5 Å, which ranks 0.38 J/m² behind: valence offset −0.57 eV, conduction offset −1.76 eV, dipole +0.38 eV and work of separation 0.33 J/m², with a bare ionisation energy of 5.80 eV for CuBSe₂ and Se–O nearest across (its joined cell's furthest atom, of B, moved 0.93 Å)"], "bonding": "shortest distance across 1.91 Å (Cu–O, the film's atom first); contacts within 1.17 times their covalent radii and 0.7 Å of both atoms' shortest: Cu–O 3.3 per nm² at 1.91–1.94 Å, Se–Sr 3.3 per nm² at 2.94–3.23 Å", "structure": {"cell_A": [[3.881, 3.881, 0.0], [-7.763, 7.763, 0.0], [0.0, 0.0, 50.4]], "symbols": "O Sr Ti O O Sr O O Sr Ti O O Sr O O Sr Ti O O Sr O O Sr Ti O O Sr O O Sr Ti O O Sr O O Sr Ti O O Sr O O Sr Ti O O Sr O O Sr Ti O O Sr O O Sr Ti O O Sr O O Sr Ti O O Sr O O Sr Ti O O Sr O O Sr Ti O O Sr O Se B Se B Se Cu Se Cu Se B Se B Se Cu Se Cu Se B Se B Se Cu Se Cu Se B Se B Se Cu Se Cu Se B Se B Se Cu Se Cu Se B Se B Se Cu Se Cu Se B Se B Se Cu Se Cu Se B Se B Se Cu Se Cu", "substrate_atoms": 84, "positions_from_the_learned_potential_A": [[-0.01, 7.76, 7.33], [-1.94, 5.83, 7.49], [-3.88, 3.89, 9.27], [-1.94, 3.88, 9.28], [-3.88, 5.82, 9.28], [-1.94, 5.82, 11.13], [-0.0, 7.76, 11.28], [-1.94, 5.82, 13.59], [-3.88, 3.88, 13.75], [-1.94, 5.82, 15.58], [-3.88, 5.82, 15.58], [-1.94, 3.88, 15.58], [-3.88, 3.88, 17.41], [-1.94, 5.82, 17.57], [-3.92, 3.92, 19.84], [-1.95, 5.82, 20.04], [-0.01, 7.75, 21.85], [-1.93, 3.88, 21.82], [-3.88, 5.82, 21.83], [-1.89, 5.74, 23.73], [0.03, 7.72, 23.75], [-3.89, 7.76, 7.33], [-5.82, 5.83, 7.49], [-3.88, 7.77, 9.27], [-1.94, 7.76, 9.28], [-3.88, 9.7, 9.28], [-5.82, 5.82, 11.13], [-3.89, 7.76, 11.28], [-5.82, 5.82, 13.59], [-3.88, 7.76, 13.75], [-5.82, 5.82, 15.58], [-3.88, 9.7, 15.58], [-1.94, 7.76, 15.58], [-3.88, 7.76, 17.41], [-5.82, 5.82, 17.57], [-3.94, 7.83, 19.96], [-1.94, 9.7, 20.06], [-3.89, 7.75, 21.92], [-1.96, 7.76, 21.89], [-3.9, 9.7, 22.08], [-5.73, 5.76, 23.68], [-3.87, 7.52, 23.95], [3.87, 3.88, 7.33], [1.95, 1.95, 7.49], [0.0, 0.0, 9.27], [-5.83, 7.76, 9.28], [-0.0, 1.94, 9.28], [1.94, 1.94, 11.13], [3.88, 3.88, 11.28], [1.94, 1.94, 13.59], [0.0, 0.0, 13.75], [1.94, 1.94, 15.58], [0.0, 1.94, 15.58], [-5.82, 7.76, 15.58], [0.0, 0.0, 17.41], [1.94, 1.94, 17.57], [-7.68, 7.7, 19.96], [-5.82, 9.7, 20.07], [3.87, 3.89, 21.92], [-5.83, 7.76, 22.02], [0.02, 1.93, 21.89], [1.88, 2.02, 23.81], [-0.12, 0.13, 23.98], [-0.01, 3.88, 7.33], [-1.94, 1.95, 7.49], [0.0, 3.89, 9.27], [1.94, 3.88, 9.28], [-0.0, 5.82, 9.28], [-1.94, 1.94, 11.13], [-0.0, 3.88, 11.28], [-1.94, 1.94, 13.59], [0.0, 3.88, 13.75], [-1.94, 1.94, 15.58], [0.0, 5.82, 15.58], [1.94, 3.88, 15.58], [0.0, 3.88, 17.41], [-1.94, 1.94, 17.57], [0.04, 3.84, 19.83], [1.94, 5.82, 20.03], [0.0, 3.88, 21.84], [1.98, 3.88, 21.82], [-0.01, 5.84, 21.74], [1.83, 5.88, 23.67], [0.1, 4.03, 23.68], [-5.78, 7.71, 43.07], [-5.47, 5.95, 42.18], [-3.61, 5.22, 42.39], [-5.21, 9.12, 41.71], [-3.06, 8.81, 41.35], [-2.66, 6.57, 40.62], [-0.37, 6.66, 39.97], [-6.15, 6.22, 39.49], [-3.9, 5.92, 38.68], [-3.77, 3.86, 38.28], [-3.74, 9.25, 37.74], [-3.31, 7.28, 37.18], [-1.24, 7.15, 36.8], [-6.72, 6.83, 36.06], [-4.4, 6.8, 35.47], [-4.37, 4.47, 34.87], [-4.06, 9.97, 34.13], [-3.92, 7.89, 33.76], [-1.95, 7.47, 33.19], [-1.53, 5.49, 32.63], [-5.27, 7.3, 32.26], [-4.94, 5.04, 31.52], [-2.62, 5.01, 30.88], [-4.54, 8.53, 30.33], [-2.28, 8.16, 29.65], [-2.16, 6.13, 29.17], [-6.03, 7.61, 28.72], [-5.61, 5.61, 28.18], [-3.55, 5.57, 27.64], [-4.86, 9.09, 27.39], [-2.71, 9.25, 26.46], [-3.69, 7.19, 25.86], [0.05, 5.76, 43.07], [0.35, 4.01, 42.18], [2.21, 3.28, 42.39], [-3.27, 3.3, 41.71], [-1.12, 2.99, 41.35], [-0.72, 0.75, 40.62], [-6.19, 8.6, 39.97], [-0.33, 4.28, 39.49], [1.92, 3.98, 38.68], [-5.72, 9.68, 38.28], [-1.8, 3.43, 37.74], [-1.37, 1.46, 37.18], [0.7, 1.32, 36.8], [-0.9, 4.89, 36.06], [1.42, 4.86, 35.47], [1.45, 2.53, 34.87], [-2.12, 4.15, 34.13], [-1.98, 2.07, 33.76], [-0.01, 1.64, 33.19], [-7.35, 7.43, 32.63], [0.55, 5.36, 32.26], [0.88, 3.1, 31.52], [-4.57, 10.84, 30.94], [-2.66, 2.67, 30.24], [-0.35, 2.36, 29.66], [-0.24, 0.31, 29.24], [-0.23, 5.65, 28.53], [0.19, 3.6, 28.09], [2.3, 3.57, 27.73], [-2.83, 3.32, 27.35], [-0.72, 3.07, 26.37], [-0.46, 0.6, 25.8]], "relaxed_positions_A": [[-0.01, 7.76, 7.33], [-1.94, 5.83, 7.49], [-3.88, 3.89, 9.27], [-1.94, 3.88, 9.28], [-3.88, 5.82, 9.28], [-1.94, 5.82, 11.13], [-0.0, 7.76, 11.28], [-1.94, 5.82, 13.59], [-3.88, 3.88, 13.75], [-1.94, 5.82, 15.58], [-3.88, 5.82, 15.58], [-1.94, 3.88, 15.58], [-3.88, 3.88, 17.41], [-1.94, 5.82, 17.57], [-3.93, 3.93, 19.83], [-1.95, 5.82, 20.03], [-0.0, 7.75, 21.85], [-1.94, 3.88, 21.79], [-3.89, 5.82, 21.83], [-1.89, 5.75, 23.73], [0.04, 7.71, 23.74], [-3.89, 7.76, 7.33], [-5.82, 5.83, 7.49], [-3.88, 7.77, 9.27], [-1.94, 7.76, 9.28], [-3.88, 9.7, 9.28], [-5.82, 5.82, 11.13], [-3.89, 7.76, 11.28], [-5.82, 5.82, 13.59], [-3.88, 7.76, 13.75], [-5.82, 5.82, 15.58], [-3.88, 9.7, 15.58], [-1.94, 7.76, 15.58], [-3.88, 7.76, 17.41], [-5.82, 5.82, 17.57], [-3.93, 7.83, 19.95], [-1.94, 9.69, 20.05], [-3.89, 7.75, 21.91], [-1.97, 7.75, 21.9], [-3.89, 9.7, 22.05], [-5.74, 5.77, 23.68], [-3.89, 7.54, 23.96], [3.87, 3.88, 7.33], [1.95, 1.95, 7.49], [0.0, 0.0, 9.27], [-5.83, 7.76, 9.28], [-0.0, 1.94, 9.28], [1.94, 1.94, 11.13], [3.88, 3.88, 11.28], [1.94, 1.94, 13.59], [0.0, 0.0, 13.75], [1.94, 1.94, 15.58], [0.0, 1.94, 15.58], [-5.82, 7.76, 15.58], [0.0, 0.0, 17.41], [1.94, 1.94, 17.57], [-7.69, 7.7, 19.94], [-5.82, 9.7, 20.06], [3.87, 3.88, 21.89], [-5.83, 7.77, 22.0], [0.0, 1.93, 21.87], [1.88, 2.02, 23.79], [-0.12, 0.12, 23.98], [-0.01, 3.88, 7.33], [-1.94, 1.95, 7.49], [0.0, 3.89, 9.27], [1.94, 3.88, 9.28], [-0.0, 5.82, 9.28], [-1.94, 1.94, 11.13], [-0.0, 3.88, 11.28], [-1.94, 1.94, 13.59], [0.0, 3.88, 13.75], [-1.94, 1.94, 15.58], [0.0, 5.82, 15.58], [1.94, 3.88, 15.58], [0.0, 3.88, 17.41], [-1.94, 1.94, 17.57], [0.04, 3.84, 19.81], [1.94, 5.82, 20.02], [-0.0, 3.88, 21.82], [1.97, 3.87, 21.82], [-0.0, 5.83, 21.73], [1.84, 5.86, 23.65], [0.08, 4.02, 23.67], [-5.76, 7.71, 43.09], [-5.46, 5.95, 42.2], [-3.6, 5.23, 42.41], [-5.19, 9.12, 41.73], [-3.05, 8.82, 41.37], [-2.64, 6.57, 40.64], [-0.36, 6.66, 39.99], [-6.14, 6.23, 39.51], [-3.89, 5.93, 38.7], [-3.76, 3.87, 38.3], [-3.72, 9.26, 37.76], [-3.3, 7.29, 37.2], [-1.22, 7.15, 36.82], [-6.71, 6.84, 36.08], [-4.38, 6.81, 35.49], [-4.35, 4.48, 34.89], [-4.04, 9.97, 34.15], [-3.91, 7.9, 33.78], [-1.94, 7.47, 33.21], [-1.51, 5.5, 32.65], [-5.26, 7.3, 32.28], [-4.92, 5.05, 31.54], [-2.61, 5.02, 30.9], [-4.55, 8.53, 30.33], [-2.27, 8.17, 29.67], [-2.16, 6.14, 29.18], [-6.04, 7.62, 28.72], [-5.61, 5.61, 28.18], [-3.55, 5.59, 27.65], [-4.83, 9.09, 27.44], [-2.7, 9.24, 26.46], [-3.72, 7.21, 25.87], [0.06, 5.77, 43.09], [0.37, 4.01, 42.2], [2.22, 3.29, 42.41], [-3.25, 3.3, 41.73], [-1.1, 2.99, 41.37], [-0.7, 0.75, 40.64], [-6.18, 8.6, 39.99], [-0.32, 4.28, 39.51], [1.93, 3.99, 38.7], [-5.7, 9.69, 38.3], [-1.78, 3.44, 37.76], [-1.36, 1.46, 37.2], [0.72, 1.33, 36.82], [-0.89, 4.9, 36.08], [1.44, 4.87, 35.49], [1.47, 2.54, 34.89], [-2.1, 4.15, 34.15], [-1.97, 2.08, 33.78], [0.0, 1.65, 33.21], [-7.33, 7.44, 32.65], [0.56, 5.36, 32.28], [0.9, 3.11, 31.54], [-4.55, 10.84, 30.96], [-2.68, 2.67, 30.25], [-0.36, 2.36, 29.69], [-0.24, 0.31, 29.26], [-0.24, 5.65, 28.54], [0.18, 3.59, 28.11], [2.31, 3.59, 27.75], [-2.83, 3.33, 27.38], [-0.69, 3.07, 26.38], [-0.45, 0.6, 25.8]], "largest_force_eV_per_A": 0.072}, "run_times": ["structure search with the learned potential PET-MAD and D3 (148 atoms): 521 s on 16 vCPUs (AMD EPYC).", "r²SCAN+rVV10 potentials and edges of a bulk crystal in our DFT code, 2 runs (7 to 8 atoms): 4 to 9 s each on 16 vCPUs (AMD EPYC).", "HSE06 band edges of a bulk crystal in our DFT code, 2 runs (7 to 8 atoms): 5 to 15 s each on 16 vCPUs (AMD EPYC).", "r²SCAN+rVV10 relaxation of a slab in our DFT code, 5 runs (64 to 148 atoms): 63 to 649 s each on 16 vCPUs (AMD EPYC, Intel Xeon).", "r²SCAN+rVV10 single point of a slab in our DFT code, 5 runs (64 to 148 atoms): 45 to 158 s each on 16 vCPUs (AMD EPYC, Intel Xeon)."]}